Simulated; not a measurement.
{"series": "Ideal strengths of zinc-blende CdS", "what_changes": "the load", "about": "These values are gathered from the members' own records, and the series may have further members that aren't given here. A pair of members is compared in the methods that have both. The methods disagree on it if two put it in opposite orders, each by more than any stated margin, and it's otherwise too close to tell if one is within that margin. Signs are counted likewise. A percentage is null where the mean size is within the margin. Agreement between methods doesn't show that they're right.", "quantities": [{"quantity": "the peak stress, in GPa", "methods_and_checks": [{"for": ["tension along [1 0 0]", "tension along [1 1 0]", "tension along [1 1 1]"], "about": "The ideal strength is the first peak of the true stress against the engineering strain, along a path that keeps the cell's periodicity and the symmetry that the load leaves. It is an upper bound for a crystal with no defects, and real ones usually fail far below it. Each functional followed its own path in VASP 6.6.1 (a patched build), but any value of HSE06's is an estimate from a single point. On the cases calculated so far, the main method missed its check against published measurements, most of them taken from abstracts or at second hand: the limit in tension should be at least the strength of the best whiskers, nanowires and sheets, and was 2.4 times that at the median of 31 axes. But it was over 10% below in 5, mostly fcc metals along [1 1 0], whose measurements are themselves doubtful. Over all, the order was right in 84% of the pairs whose measurements differ by over 30%."}, {"for": ["shear on (1 1 1) along [-1 -1 2]", "shear on (1 1 1) along [1 -1 0]", "shear on (1 1 1) along [1 1 -2]"], "about": "The ideal strength is the first peak of the true stress against the engineering strain, along a path that keeps the cell's periodicity and the symmetry that the load leaves. It is an upper bound for a crystal with no defects, and real ones usually fail far below it. Each functional followed its own path in VASP 6.6.1 (a patched build), but any value of HSE06's is an estimate from a single point. On the cases calculated so far, the main method missed its check against published measurements, most of them taken from abstracts or at second hand: a crystal's lowest limit in shear differed from the stress at an indenter's first pop-in by 38% (1.9 GPa) at the median of 22 crystals, and was the higher in 12, and the order was right in 83% of the pairs whose measurements differ by over 30%."}], "members": [{"member": "tension along [1 0 0]", "note": "In r²SCAN the path becomes unstable at about 22.6% strain and 11.2 GPa, which is 46% of its highest stress, by a long elastic wave that runs along about (0.7, -0.7, 0) in x, y and z and moves the atoms along (0.7, 0.7, 0). Beyond that the crystal would leave this path. It may fail there, or turn into a less symmetric form that carries more, which wasn't followed. HSE06's estimate is rough, since on its coarser k-mesh the same estimate of r²SCAN's own stress is 7% off.", "r2SCAN": 24.3, "PBEsol": 22.6, "RPBE": 18.9, "HSE06": 29.8}, {"member": "tension along [1 1 0]", "r2SCAN": 5.48, "PBEsol": 5.97, "RPBE": 6.5, "HSE06": 6.9}, {"member": "tension along [1 1 1]", "r2SCAN": 10.7, "PBEsol": 11.0, "RPBE": 6.66, "HSE06": 9.98}, {"member": "shear on (1 1 1) along [-1 -1 2]", "note": "In r²SCAN the path becomes unstable at about 21.7% strain and 3.57 GPa, which is 64% of its highest stress, by a long elastic wave that runs along about (-0.5, 0, 0.9) in x, y and z and moves the atoms along (0, -1, 0). Beyond that the crystal would leave this path. It may fail there, or turn into a less symmetric form that carries more, which wasn't followed.", "r2SCAN": 5.55, "PBEsol": 5.55, "RPBE": 5.2, "HSE06": 6.14}, {"member": "shear on (1 1 1) along [1 -1 0]", "r2SCAN": 2.29, "PBEsol": 2.4, "RPBE": 2.87, "HSE06": 2.85}, {"member": "shear on (1 1 1) along [1 1 -2]", "note": "The peak is far out, so a distortion that the path forbids may well set in much earlier.", "r2SCAN": 2.15, "PBEsol": 2.23, "RPBE": 2.92, "HSE06": 2.75}], "agreement": {"margin": 0.2, "all methods": {"on_each_member's_sign": {"agree": 6, "disagree": 0}, "on_each_pair's_order": {"agree": 12, "disagree": 0, "too_close_to_tell": 3}}, "PBEsol against r2SCAN": {"on_each_member's_sign": {"agree": 6, "disagree": 0}, "on_each_pair's_order": {"agree": 13, "disagree": 0, "too_close_to_tell": 2}, "mean_difference": -0.12, "mean_absolute_difference_as_percent_of_the_mean_size": 5.3, "mean_absolute_difference_in_changes_between_members_as_percent_of_their_mean_size": 8.7}, "RPBE against r2SCAN": {"on_each_member's_sign": {"agree": 6, "disagree": 0}, "on_each_pair's_order": {"agree": 12, "disagree": 0, "too_close_to_tell": 3}, "mean_difference": -1.24, "mean_absolute_difference_as_percent_of_the_mean_size": 24.1, "mean_absolute_difference_in_changes_between_members_as_percent_of_their_mean_size": 34.9}, "HSE06 against r2SCAN": {"on_each_member's_sign": {"agree": 6, "disagree": 0}, "on_each_pair's_order": {"agree": 13, "disagree": 0, "too_close_to_tell": 2}, "mean_difference": 1.33, "mean_absolute_difference_as_percent_of_the_mean_size": 18.6, "mean_absolute_difference_in_changes_between_members_as_percent_of_their_mean_size": 24.8}}}, {"quantity": "the strain at the peak, in per cent", "methods_and_checks": [{"for": ["tension along [1 0 0]", "tension along [1 1 0]", "tension along [1 1 1]"], "about": "The ideal strength is the first peak of the true stress against the engineering strain, along a path that keeps the cell's periodicity and the symmetry that the load leaves. It is an upper bound for a crystal with no defects, and real ones usually fail far below it. Each functional followed its own path in VASP 6.6.1 (a patched build), but any value of HSE06's is an estimate from a single point. On the cases calculated so far, the main method missed its check against published measurements, most of them taken from abstracts or at second hand: the limit in tension should be at least the strength of the best whiskers, nanowires and sheets, and was 2.4 times that at the median of 31 axes. But it was over 10% below in 5, mostly fcc metals along [1 1 0], whose measurements are themselves doubtful. Over all, the order was right in 84% of the pairs whose measurements differ by over 30%."}, {"for": ["shear on (1 1 1) along [-1 -1 2]", "shear on (1 1 1) along [1 -1 0]", "shear on (1 1 1) along [1 1 -2]"], "about": "The ideal strength is the first peak of the true stress against the engineering strain, along a path that keeps the cell's periodicity and the symmetry that the load leaves. It is an upper bound for a crystal with no defects, and real ones usually fail far below it. Each functional followed its own path in VASP 6.6.1 (a patched build), but any value of HSE06's is an estimate from a single point. On the cases calculated so far, the main method missed its check against published measurements, most of them taken from abstracts or at second hand: a crystal's lowest limit in shear differed from the stress at an indenter's first pop-in by 38% (1.9 GPa) at the median of 22 crystals, and was the higher in 12, and the order was right in 83% of the pairs whose measurements differ by over 30%."}], "members": [{"member": "tension along [1 0 0]", "note": "In r²SCAN the path becomes unstable at about 22.6% strain and 11.2 GPa, which is 46% of its highest stress, by a long elastic wave that runs along about (0.7, -0.7, 0) in x, y and z and moves the atoms along (0.7, 0.7, 0). Beyond that the crystal would leave this path. It may fail there, or turn into a less symmetric form that carries more, which wasn't followed. HSE06's estimate is rough, since on its coarser k-mesh the same estimate of r²SCAN's own stress is 7% off.", "r2SCAN": 52.5, "PBEsol": 47.5, "RPBE": 52.5}, {"member": "tension along [1 1 0]", "r2SCAN": 17.5, "PBEsol": 17.5, "RPBE": 27.5}, {"member": "tension along [1 1 1]", "r2SCAN": 16.7, "PBEsol": 17.5, "RPBE": 12.5}, {"member": "shear on (1 1 1) along [-1 -1 2]", "note": "In r²SCAN the path becomes unstable at about 21.7% strain and 3.57 GPa, which is 64% of its highest stress, by a long elastic wave that runs along about (-0.5, 0, 0.9) in x, y and z and moves the atoms along (0, -1, 0). Beyond that the crystal would leave this path. It may fail there, or turn into a less symmetric form that carries more, which wasn't followed.", "r2SCAN": 38.5, "PBEsol": 38.5, "RPBE": 38.5}, {"member": "shear on (1 1 1) along [1 -1 0]", "r2SCAN": 35.0, "PBEsol": 31.5, "RPBE": 35.0}, {"member": "shear on (1 1 1) along [1 1 -2]", "note": "The peak is far out, so a distortion that the path forbids may well set in much earlier.", "r2SCAN": 43.5, "PBEsol": 42.0, "RPBE": 49.0}], "agreement": {"margin": 2.0, "all methods": {"on_each_member's_sign": {"agree": 6, "disagree": 0}, "on_each_pair's_order": {"agree": 14, "disagree": 0, "too_close_to_tell": 1}}, "PBEsol against r2SCAN": {"on_each_member's_sign": {"agree": 6, "disagree": 0}, "on_each_pair's_order": {"agree": 14, "disagree": 0, "too_close_to_tell": 1}, "mean_difference": -1.53, "mean_absolute_difference_as_percent_of_the_mean_size": 5.3, "mean_absolute_difference_in_changes_between_members_as_percent_of_their_mean_size": 15.7}, "RPBE against r2SCAN": {"on_each_member's_sign": {"agree": 6, "disagree": 0}, "on_each_pair's_order": {"agree": 14, "disagree": 0, "too_close_to_tell": 1}, "mean_difference": 1.88, "mean_absolute_difference_as_percent_of_the_mean_size": 9.7, "mean_absolute_difference_in_changes_between_members_as_percent_of_their_mean_size": 33.6}}}]}